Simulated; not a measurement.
{"formula": "SrSnSi3O9", "space_group": "P-6c2", "property": "surface energy and band edges", "of": {"face": "(1 0 -1 0)", "terminations": ["2 O, with Sn at 0.14 Å beneath it as cut", "2 O, with Sr at 0.50 Å beneath it as cut"]}, "method": {"name": "r²SCAN on a slab", "program": "dft"}, "notes": ["The cut breaks 6.1 Sn–O (2.05 Å) and 6.1 Sr–O (2.64 Å) bonds per nm², for the two new faces together.", "The slab's two sides differ, so its energy and stress are their means, and any pair of numbers is in the order of the terminations.", "The slab is bare and stoichiometric. A learned potential (PET-OMat) chose its cut.", "The values leave out spin–orbit coupling.", "The remaining notes are on the crystal's structure and ground state.", "The gap in r²SCAN is typically 20 to 30% too narrow, by our tests."], "caution": "Some of these results are doubtful; see the notes after them.", "structure": {"cell": {"a": 6.614, "c": 9.902}, "sites": [["Sr", "2a", 0, 0, 0], ["Sn", "2c", "1/3", "2/3", 0], ["Si", "6k", 0.4379, 0.0497, 0.25], ["O", "6k", 0.4157, 0.2852, 0.25], ["O", "12l", 0.0873, 0.3969, 0.1135]], "relaxed_in": "r²SCAN", "starting_structure": "a guess, made by putting other elements into another crystal's structure, and relaxing or resizing it with learned potentials", "slab": {"atoms": 84, "thickness_A": 17.2, "surface_cell": {"a": 6.61, "b": 9.9, "gamma": 90.0}}}, "values": {"mean_surface_energy_J_per_m2": null, "ionisation_energy_eV": null, "electron_affinity_eV": null}, "ground_state": {"method": "r²SCAN", "program": "dft", "energy_above_hull_meV_per_atom": 0, "magnetic_order": "none"}, "notes_on_the_results": {"notes": ["As cut, the slab has an electric field inside, from a polar cut or from charge that passes between its sides, and it wasn't relaxed. Another termination of this face needn't have one. Such a field tilts a slab's levels, and makes its energy depend on its thickness. So its figures are unreliable, and none is given as a value."], "on_the_method": {"known_error": "None applies, since it gives no value."}}, "run_times": {"this_property": ["The learned potential PET-OMat, first guess at the structure, which DFT may not use (28 atoms): 7 s on 4 vCPUs (Intel Xeon).", "The learned potential PET-OMat, screening and relaxations of candidate slabs, 6 runs: from 2.2 min (at most 128 atoms, 1 face) to 10 min (at most 128 atoms, 9 faces) on 16 vCPUs (Intel Xeon), summing to 28 min.", "r²SCAN single point, 18 runs: from 27 s (56 atoms, 24 k-points) to 16 min (140 atoms, 45 k-points, cell with vacuum) on 16 vCPUs (Intel Xeon), summing to 76 min.", "r²SCAN single point, 4 runs (28 atoms): from 50 s (60 k-points) to 67 s (99 k-points) on 4 vCPUs (Intel Xeon), summing to 3.7 min.", "r²SCAN relaxation in a fixed cell, 4 runs (cell with vacuum): from 74 s (112 atoms, 6 k-points, 6 steps) to 6.5 min (168 atoms, 6 k-points, 11 steps) on 16 vCPUs (Intel Xeon), summing to 14 min.", "r²SCAN single point with band energies, 2 runs (168 atoms, cell with vacuum): 6.4 min (8 k-points, bands at 14 k-points) and 9.3 min (9 k-points, bands at 12 k-points) on 16 vCPUs (Intel Xeon).", "r²SCAN single point with band energies, 2 runs (28 atoms, bands at 1 k-point): 18 s (18 k-points) and 20 s (48 k-points) on 4 vCPUs (Intel Xeon).", "HSE06 single point with band energies (28 atoms, 18 k-points, bands at 1 k-point): 30 s on 16 vCPUs (AMD EPYC).", "HSE06 single point, 2 runs (112 atoms, 4 k-points, cell with vacuum): 6.5 to 11 min each on 16 vCPUs (Intel Xeon).", "Together these used 41 vCPU-hours.", "These runs were for 6 cuts of its faces together."]}}